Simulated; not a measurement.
{"series": "Selective deposition: each precursor on a layer of tBuCOOH [pivalic acid] on amorphous Si₃N₄ with 4.3 NH₂ and 4.3 NH per nm²", "what_changes": "the precursor", "about": "These values are gathered from the members' own records, and the series may have further members that aren't given here. A pair of members is compared in the methods that have both. The methods disagree on it if two put it in opposite orders, each by more than any stated margin, and it's otherwise too close to tell if one is within that margin. Signs are counted likewise. A percentage is null where the mean size is within the margin. Agreement between methods doesn't show that they're right.", "quantities": [{"quantity": "the whole precursor's adsorption energy on the full layer, in eV", "methods_and_checks": ["Plane-wave PAW DFT on slabs in the DFT code. Learned potentials proposed the structures, r²SCAN+rVV10 converged them, and any other method is a single point on those. Energies have no zero-point terms. Each member has the fastest of its searched reactions, by transition-state theory at 250 °C and 10 Pa, so the sort can change along the series. A product can fall back until its by-product leaves, or until a further step uses it up, which is assumed to take a second. An H atom that splits off an arriving molecule on a metal is assumed not to return. The layer is one packing in a small periodic cell, on an ideal slab, and a missing molecule repeats in every cell. A real layer has a range of gaps, and boundaries and dirt, and can spread aside to make room. A co-reactant can also change it, as by hydrolysing a silane's remaining ligands. So these numbers don't say whether a real film grows. No barrier in a layer has been checked against a measurement. Forty cases on layers were searched again, from another seed and with twice the effort. In r²SCAN+rVV10, 76 bound states moved by 0.06 eV on average (5% of the binding), and three were lower by 0.2 to 0.9 eV. 126 reactions' tops moved by 0.15 eV (13% of their mean distance from the gas's level): 12 were lower by 0.2 to 1.3 eV, and 14 higher by 0.2 to 1.0. So the fastest rate at 250 °C moved over a hundredfold on 17 of 75 faces. Both searches share their potentials and their rules for sites, and can miss the same path. These are calculated steps on ideal slabs, and no forecast of whether or where a film grows, even where the methods agree. A rule that we built on such steps called 22 of 50 published cases of selective deposition rightly (44%), where always saying “no selectivity” gets 25."], "members": [{"member": "Hf(NMe₂)₄ [tetrakis(dimethylamido)hafnium]", "r²SCAN+rVV10": -0.65, "rev-vdW-DF2": -0.58, "optB88-vdW": -0.89, "HSE06-D3(BJ)": -0.67, "ωB97M-V": -0.76}, {"member": "HfCl₄ [hafnium tetrachloride]", "r²SCAN+rVV10": -0.38, "rev-vdW-DF2": -0.33, "optB88-vdW": -0.51, "HSE06-D3(BJ)": -0.45, "ωB97M-V": -0.44}, {"member": "HfCp(NMe₂)₃ [(cyclopentadienyl)tris(dimethylamido)hafnium]", "r²SCAN+rVV10": -0.75, "rev-vdW-DF2": -0.67, "optB88-vdW": -0.99, "HSE06-D3(BJ)": -0.75, "ωB97M-V": -0.88}, {"member": "Mo(CO)₆ [hexacarbonylmolybdenum]", "r²SCAN+rVV10": -0.37, "rev-vdW-DF2": -0.31, "optB88-vdW": -0.5, "HSE06-D3(BJ)": -0.39, "ωB97M-V": -0.42}, {"member": "MoO₂Cl₂ [dichlorodioxomolybdenum]", "r²SCAN+rVV10": -0.34, "rev-vdW-DF2": -0.28, "optB88-vdW": -0.42, "HSE06-D3(BJ)": -0.4}, {"member": "Ru(EtCp)₂ [bis(ethylcyclopentadienyl)ruthenium]", "r²SCAN+rVV10": -0.64, "rev-vdW-DF2": -0.58, "optB88-vdW": -0.85, "HSE06-D3(BJ)": -0.64, "ωB97M-V": -0.73}, {"member": "Ru(tmm)(CO)₃ [tricarbonyl(trimethylenemethane)ruthenium]", "r²SCAN+rVV10": -0.43, "rev-vdW-DF2": -0.38, "optB88-vdW": -0.58, "HSE06-D3(BJ)": -0.44, "ωB97M-V": -0.49}, {"member": "RuO₄ [ruthenium tetroxide]", "r²SCAN+rVV10": -0.35, "rev-vdW-DF2": -0.3, "optB88-vdW": -0.43, "HSE06-D3(BJ)": -0.3}]}, {"quantity": "the energy of the fastest reaction's top on the full layer, from the reactants, in eV", "methods_and_checks": ["Plane-wave PAW DFT on slabs in the DFT code. Learned potentials proposed the structures, r²SCAN+rVV10 converged them, and any other method is a single point on those. Energies have no zero-point terms. Each member has the fastest of its searched reactions, by transition-state theory at 250 °C and 10 Pa, so the sort can change along the series. A product can fall back until its by-product leaves, or until a further step uses it up, which is assumed to take a second. An H atom that splits off an arriving molecule on a metal is assumed not to return. The layer is one packing in a small periodic cell, on an ideal slab, and a missing molecule repeats in every cell. A real layer has a range of gaps, and boundaries and dirt, and can spread aside to make room. A co-reactant can also change it, as by hydrolysing a silane's remaining ligands. So these numbers don't say whether a real film grows. No barrier in a layer has been checked against a measurement. Forty cases on layers were searched again, from another seed and with twice the effort. In r²SCAN+rVV10, 76 bound states moved by 0.06 eV on average (5% of the binding), and three were lower by 0.2 to 0.9 eV. 126 reactions' tops moved by 0.15 eV (13% of their mean distance from the gas's level): 12 were lower by 0.2 to 1.3 eV, and 14 higher by 0.2 to 1.0. So the fastest rate at 250 °C moved over a hundredfold on 17 of 75 faces. Both searches share their potentials and their rules for sites, and can miss the same path. These are calculated steps on ideal slabs, and no forecast of whether or where a film grows, even where the methods agree. A rule that we built on such steps called 22 of 50 published cases of selective deposition rightly (44%), where always saying “no selectivity” gets 25."], "members": [{"member": "Hf(NMe₂)₄ [tetrakis(dimethylamido)hafnium]", "note": "[C₅H₉O₂]* + Hf(NMe₂)₄ → NMe₂* + [C₅H₉O₂]Hf(NMe₂)₃, where the inhibitor's group is in square brackets. Its top is a constrained structure, and no saddle. Somewhere on its path other bonds changed too, or an inhibitor was pushed up.", "r²SCAN+rVV10": 5.06, "rev-vdW-DF2": 5.27, "optB88-vdW": 4.88, "HSE06-D3(BJ)": 5.64, "ωB97M-V": 5.0}, {"member": "HfCl₄ [hafnium tetrachloride]", "note": "N–H* + HfCl₄ → N–HfCl₃* + HCl. Its top is a constrained structure, and no saddle.", "r²SCAN+rVV10": 3.11, "rev-vdW-DF2": 3.5, "optB88-vdW": 3.3, "HSE06-D3(BJ)": 3.07, "ωB97M-V": 2.81}, {"member": "HfCp(NMe₂)₃ [(cyclopentadienyl)tris(dimethylamido)hafnium]", "note": "[C₅H₉O₂]* + HfCp(NMe₂)₃ → NMe₂* + [C₅H₉O₂]Hf(C₅H₅)(NMe₂)₂, where the inhibitor's group is in square brackets. Its top is a constrained structure, and no saddle. Somewhere on its path other bonds changed too, or an inhibitor was pushed up.", "r²SCAN+rVV10": 5.83, "rev-vdW-DF2": 6.1, "optB88-vdW": 5.75, "HSE06-D3(BJ)": 6.24, "ωB97M-V": 5.68}, {"member": "Mo(CO)₆ [hexacarbonylmolybdenum]", "note": "[C₅H₉O₂]* + Mo(CO)₆ → [C₅H₉O₂]Mo(CO)₅* + CO, where the inhibitor's group is in square brackets. Its top is a constrained structure, and no saddle.", "r²SCAN+rVV10": 1.35, "rev-vdW-DF2": 1.59, "optB88-vdW": 1.25, "HSE06-D3(BJ)": 1.44, "ωB97M-V": 1.14}, {"member": "MoO₂Cl₂ [dichlorodioxomolybdenum]", "note": "[C₅H₉O₂]* + MoO₂Cl₂ → Cl* + [C₅H₉O₂]MoO₂Cl, where the inhibitor's group is in square brackets. ", "r²SCAN+rVV10": 1.9, "rev-vdW-DF2": 1.99, "optB88-vdW": 1.83, "HSE06-D3(BJ)": 1.89}, {"member": "Ru(EtCp)₂ [bis(ethylcyclopentadienyl)ruthenium]", "note": "[C₅H₉O₂]* + Ru(EtCp)₂ → EtCp* + [C₅H₉O₂]Ru(EtCp), where the inhibitor's group is in square brackets. Its top is a constrained structure, and no saddle. Somewhere on its path other bonds changed too, or an inhibitor was pushed up.", "rev-vdW-DF2": 8.62, "optB88-vdW": 8.37, "HSE06-D3(BJ)": 9.24, "ωB97M-V": 8.72}, {"member": "Ru(tmm)(CO)₃ [tricarbonyl(trimethylenemethane)ruthenium]", "note": "[C₅H₉O₂]* + Ru(tmm)(CO)₃ → [C₅H₉O₂]Ru(tmm)(CO)₂* + CO, where the inhibitor's group is in square brackets. ", "rev-vdW-DF2": 1.72, "optB88-vdW": 1.43, "ωB97M-V": 1.41}, {"member": "RuO₄ [ruthenium tetroxide]", "note": "[C₅H₈O₂]H* + RuO₄ → [C₅H₈O₂]ORuO₂(OH)*, where the inhibitor's group is in square brackets.", "r²SCAN+rVV10": 0.93, "rev-vdW-DF2": 0.96, "optB88-vdW": 0.89, "HSE06-D3(BJ)": 0.83}]}, {"quantity": "the whole precursor's adsorption energy on the layer with one molecule missing, in eV", "methods_and_checks": ["Plane-wave PAW DFT on slabs in the DFT code. Learned potentials proposed the structures, r²SCAN+rVV10 converged them, and any other method is a single point on those. Energies have no zero-point terms. Each member has the fastest of its searched reactions, by transition-state theory at 250 °C and 10 Pa, so the sort can change along the series. A product can fall back until its by-product leaves, or until a further step uses it up, which is assumed to take a second. An H atom that splits off an arriving molecule on a metal is assumed not to return. The layer is one packing in a small periodic cell, on an ideal slab, and a missing molecule repeats in every cell. A real layer has a range of gaps, and boundaries and dirt, and can spread aside to make room. A co-reactant can also change it, as by hydrolysing a silane's remaining ligands. So these numbers don't say whether a real film grows. No barrier in a layer has been checked against a measurement. Forty cases on layers were searched again, from another seed and with twice the effort. In r²SCAN+rVV10, 76 bound states moved by 0.06 eV on average (5% of the binding), and three were lower by 0.2 to 0.9 eV. 126 reactions' tops moved by 0.15 eV (13% of their mean distance from the gas's level): 12 were lower by 0.2 to 1.3 eV, and 14 higher by 0.2 to 1.0. So the fastest rate at 250 °C moved over a hundredfold on 17 of 75 faces. Both searches share their potentials and their rules for sites, and can miss the same path. These are calculated steps on ideal slabs, and no forecast of whether or where a film grows, even where the methods agree. A rule that we built on such steps called 22 of 50 published cases of selective deposition rightly (44%), where always saying “no selectivity” gets 25."], "members": [{"member": "Hf(NMe₂)₄ [tetrakis(dimethylamido)hafnium]", "r²SCAN+rVV10": -0.76, "rev-vdW-DF2": -0.72, "optB88-vdW": -1.08, "HSE06-D3(BJ)": -0.83, "ωB97M-V": -0.84}, {"member": "HfCl₄ [hafnium tetrachloride]", "r²SCAN+rVV10": -1.39, "rev-vdW-DF2": -1.03, "optB88-vdW": -1.34, "HSE06-D3(BJ)": -1.48, "ωB97M-V": -1.71}, {"member": "HfCp(NMe₂)₃ [(cyclopentadienyl)tris(dimethylamido)hafnium]", "r²SCAN+rVV10": -0.82, "rev-vdW-DF2": -0.77, "optB88-vdW": -1.15, "HSE06-D3(BJ)": -0.86, "ωB97M-V": -0.92}, {"member": "Mo(CO)₆ [hexacarbonylmolybdenum]", "r²SCAN+rVV10": -0.58, "rev-vdW-DF2": -0.51, "optB88-vdW": -0.81, "HSE06-D3(BJ)": -0.66, "ωB97M-V": -0.66}, {"member": "MoO₂Cl₂ [dichlorodioxomolybdenum]", "r²SCAN+rVV10": -1.04, "rev-vdW-DF2": -0.83, "optB88-vdW": -1.11, "HSE06-D3(BJ)": -1.16}, {"member": "Ru(EtCp)₂ [bis(ethylcyclopentadienyl)ruthenium]", "r²SCAN+rVV10": -0.84, "rev-vdW-DF2": -0.74, "optB88-vdW": -1.11, "HSE06-D3(BJ)": -0.85, "ωB97M-V": -1.02}, {"member": "Ru(tmm)(CO)₃ [tricarbonyl(trimethylenemethane)ruthenium]", "r²SCAN+rVV10": -0.72, "rev-vdW-DF2": -0.63, "optB88-vdW": -0.97, "HSE06-D3(BJ)": -0.72, "ωB97M-V": -0.82}, {"member": "RuO₄ [ruthenium tetroxide]", "r²SCAN+rVV10": -0.75, "rev-vdW-DF2": -0.59, "optB88-vdW": -0.82, "HSE06-D3(BJ)": -0.68}]}, {"quantity": "the energy of the fastest reaction's top on the layer with one molecule missing, from the reactants, in eV", "methods_and_checks": ["Plane-wave PAW DFT on slabs in the DFT code. Learned potentials proposed the structures, r²SCAN+rVV10 converged them, and any other method is a single point on those. Energies have no zero-point terms. Each member has the fastest of its searched reactions, by transition-state theory at 250 °C and 10 Pa, so the sort can change along the series. A product can fall back until its by-product leaves, or until a further step uses it up, which is assumed to take a second. An H atom that splits off an arriving molecule on a metal is assumed not to return. The layer is one packing in a small periodic cell, on an ideal slab, and a missing molecule repeats in every cell. A real layer has a range of gaps, and boundaries and dirt, and can spread aside to make room. A co-reactant can also change it, as by hydrolysing a silane's remaining ligands. So these numbers don't say whether a real film grows. No barrier in a layer has been checked against a measurement. Forty cases on layers were searched again, from another seed and with twice the effort. In r²SCAN+rVV10, 76 bound states moved by 0.06 eV on average (5% of the binding), and three were lower by 0.2 to 0.9 eV. 126 reactions' tops moved by 0.15 eV (13% of their mean distance from the gas's level): 12 were lower by 0.2 to 1.3 eV, and 14 higher by 0.2 to 1.0. So the fastest rate at 250 °C moved over a hundredfold on 17 of 75 faces. Both searches share their potentials and their rules for sites, and can miss the same path. These are calculated steps on ideal slabs, and no forecast of whether or where a film grows, even where the methods agree. A rule that we built on such steps called 22 of 50 published cases of selective deposition rightly (44%), where always saying “no selectivity” gets 25."], "members": [{"member": "Hf(NMe₂)₄ [tetrakis(dimethylamido)hafnium]", "note": "N–H* + Hf(NMe₂)₄ → N–Hf(NMe₂)₃* + HNMe₂.", "r²SCAN+rVV10": 1.74, "rev-vdW-DF2": 2.05, "optB88-vdW": 1.54, "HSE06-D3(BJ)": 1.84, "ωB97M-V": 1.5}, {"member": "HfCl₄ [hafnium tetrachloride]", "note": "N–H* + HfCl₄ → N–HfCl₃* + HCl. Its top is a constrained structure, and no saddle. The path was still rising at its top, so the true one may be higher, unless that rise was only the springs' strain.", "r²SCAN+rVV10": 0.49, "rev-vdW-DF2": 0.76, "optB88-vdW": 0.51, "HSE06-D3(BJ)": 0.31, "ωB97M-V": 0.32}, {"member": "HfCp(NMe₂)₃ [(cyclopentadienyl)tris(dimethylamido)hafnium]", "note": "N–H* + HfCp(NMe₂)₃ → N–Hf(C₅H₅)(NMe₂)₂* + HNMe₂. Its top is a constrained structure, and no saddle.", "r²SCAN+rVV10": 3.05, "rev-vdW-DF2": 3.38, "optB88-vdW": 2.84, "HSE06-D3(BJ)": 3.14, "ωB97M-V": 2.8}, {"member": "Mo(CO)₆ [hexacarbonylmolybdenum]", "note": "[C₅H₉O₂]* + Mo(CO)₆ → [C₅H₉O₂]Mo(CO)₅* + CO, where the inhibitor's group is in square brackets.", "r²SCAN+rVV10": 0.8, "rev-vdW-DF2": 0.96, "optB88-vdW": 0.59, "HSE06-D3(BJ)": 0.77, "ωB97M-V": 0.64}, {"member": "MoO₂Cl₂ [dichlorodioxomolybdenum]", "note": "N–H* + MoO₂Cl₂ → N–MoO₂Cl* + HCl.", "r²SCAN+rVV10": 0.36, "rev-vdW-DF2": 0.55, "optB88-vdW": 0.33, "HSE06-D3(BJ)": 0.26}, {"member": "Ru(EtCp)₂ [bis(ethylcyclopentadienyl)ruthenium]", "note": "N–H* + Ru(EtCp)₂ → N–Ru(EtCp)* + EtCpH.", "r²SCAN+rVV10": 3.26, "rev-vdW-DF2": 3.46, "optB88-vdW": 3.01, "HSE06-D3(BJ)": 3.58, "ωB97M-V": 3.41}, {"member": "Ru(tmm)(CO)₃ [tricarbonyl(trimethylenemethane)ruthenium]", "note": "[C₅H₉O₂]* + Ru(tmm)(CO)₃ → [C₅H₉O₂]Ru(tmm)(CO)₂* + CO, where the inhibitor's group is in square brackets.", "r²SCAN+rVV10": 1.18, "rev-vdW-DF2": 1.28, "optB88-vdW": 0.86, "HSE06-D3(BJ)": 1.18, "ωB97M-V": 0.9}, {"member": "RuO₄ [ruthenium tetroxide]", "note": "[C₅H₈O₂]H* + RuO₄ → [C₅H₈O₂]ORuO₂(OH)*, where the inhibitor's group is in square brackets.", "r²SCAN+rVV10": 0.54, "rev-vdW-DF2": 0.66, "optB88-vdW": 0.47, "HSE06-D3(BJ)": 0.5}]}]}